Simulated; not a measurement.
{"reaction": "Ru(CH2CHCHCH2)(CO)2 + Cl2 → Ru(CH2CHCHCH2)Cl2(CO)2", "what": "Oxidative addition in the gas: the metal inserts into the Cl–Cl bond of Cl2.", "abbreviations": {"CH2CHCHCH2": "butadiene"}, "about": "One reaction of two uncharged molecules in the gas. The first is a precursor for atomic layer or chemical vapour deposition, a fragment of one or the product of its earlier exchanges, and the other a co-reactant, etchant, by-product or radical that it may meet. Such reactions run where doses overlap, and are only analogues of those on a surface. The reaction was listed by rule, so the same pair may react faster in another way, and its molecules may never have been made. Each is taken as a monomer, though some, such as BH3 and many of Al's, dimerise. Formulas show which atoms are joined, and no multiple bonds.", "method": {"program": "PySCF 2.15.1, in Gaussian basis sets with density fitting. Elements beyond Kr have scalar-relativistic core potentials, and lighter ones no relativity.", "search": "The learned potential OrbMol-v2 searched each molecule's shapes, conformers and spins. It sought the path from random guesses with the bonds half made, and by drawing the free molecules together, and followed each saddle down on both sides. Isomers of one complex are taken to interconvert freely.", "structures": "The lowest few forms of each molecule and the lowest path's saddles were relaxed in ωB97X-D3(BJ), in def2-TZVP with def2-SVP on C and H. So were that path's intermediates, and the reactants' complex and the deepest one where the potential binds them by over 34 kJ/mol, in one whole spin. That functional also gave the harmonic vibrations (by finite differences), the dipoles, the Mayer bond orders and the Hirshfeld charges, whose free atoms are spherical, spin-restricted Hartree–Fock ones.", "energies": "Single points on those structures in def2-TZVPD, with no counterpoise correction. ωB97M-V is the main method, and each molecule has the spin that is lowest in it. Open shells are unrestricted, and so is a singlet saddle, pair's complex or molecule with a partly filled d shell, where ωB97X-D3(BJ) finds that lower. Those states were tested for stability only in that functional, from which the others start. The d⁰ molecules of Cr, Ru and Os were tested too, unless a doubt says otherwise, but are taken as open shells only where all four functionals prefer that by 8 kJ/mol or more, since exact exchange favours it. Other singlet molecules are restricted and untested. r²SCAN has no exact exchange, and usually puts barriers too low. Spin–orbit coupling is left out, but for the levels of free O, OH and halogen atoms, which are from separate first-order PBE0 runs in our DFT code.", "CCSD(T)": "On restricted Hartree–Fock orbitals with a frozen core, in def2-TZVPP, plus MP2's change on going to def2-QZVPP. It isn't extrapolated to a complete basis. Transition metals' outer s and p shells, and the d shells of Ga to Br and In to I, are correlated in these valence bases with no counterpoise correction, which overbinds their saddles and complexes (by up to 26 kJ/mol, or 39%, in a few tests in MP2).", "thermal_terms": "Ideal gases at 1 bar, of rigid rotors with unscaled harmonic vibrations, each in one conformer. The entropy of modes under about 100 cm⁻¹ is damped by Grimme's formula. All the methods share these terms."}, "known_errors": ["Against measurements on small molecules, ωB97M-V missed three of our five marks. Its reaction enthalpies are off by 7 kJ/mol on average (8%) in 27 cases with no transition metal, which passed, and by 20 (24%) in 14 with one, which missed. Its 16 rates of abstraction are off threefold on average, which passed. Its 12 other rates are off twentyfold, and their changes between like cases by 106%, which missed. The worst are its only two of transition metals: Ti(NMe2)4 with NH3 is ten million times too slow, for no known reason, and Fe(CO)4 with H2, which changes spin, 20,000 times too fast. Its 20 activation energies are off by 7 kJ/mol (42%), which missed. In that order CCSD(T), which lacks that Ti case, is off by 6%, 16%, elevenfold, eightfold and 21%. Four more cases have no calculated rate. Nearly all the rates are of silanes and germanes, and none is of Mo, W, Ru, Rh or Ir, nor of an exchange between centres, a silylation, an addition to an oxo or a transfer of O.", "In 47 random cases with a rate, most of them small, a separate search from other random starts gave one over ten times higher in 1 (2%), by 300,000 times, and over ten times lower in 2.", "DFT refines only the potential's lowest saddle for a stage, unless that fails. "], "molecules": {"Ru(CH2CHCHCH2)(CO)2": {"spin": "singlet", "charges_e": ["Ru +0.31"], "dipole_D": 2.43, "symmetry_number": 1}, "Cl2": {"spin": "singlet", "reacting_bonds": ["Cl–Cl 1.98 Å, order 1.10"], "charges_e": ["Cl -0.00"], "dipole_D": 0.0, "symmetry_number": 2}, "Ru(CH2CHCHCH2)Cl2(CO)2": {"search": "This form is from a further search, which started from a like molecule's form. It's 13 kJ/mol under the first search's in ωB97M-V, from which the path was sought.", "spin": "singlet", "reacting_bonds": ["Ru–Cl 2.39 Å, order 0.91"], "charges_e": ["Ru +0.34"], "dipole_D": 3.27, "symmetry_number": 2}}, "the_parted_bond_in_the_product": "Cl–Cl 4.77 Å, order 0.05", "reaction_enthalpy_at_298_K_kJ_mol": {"ωB97M-V": -315.2, "PW6B95-D3(BJ)": -297.3, "PBE0-D3(BJ)": -290.2, "r²SCAN-D4": -296.5, "CCSD(T)": -300.9, "range": "25.0 kJ/mol, 8% of their mean size", "signs": "agree"}, "of_which_zero_point_kJ_mol": 6.6, "reaction_entropy_at_298_K_J_mol_K": -155.9, "ωB97M-V_reaction_free_energy_at_1_bar_kJ_mol": {"100 °C": -256.9, "200 °C": -241.3, "300 °C": -226.0, "400 °C": -210.7}, "doubts": ["A single product has to lose its energy in collisions, so at a reactor's low pressure the rate can be far lower, or the product may fall apart in another way.", "Some of these results are doubtful; see the notes after them."], "notes_on_the_results": {"doubts": ["Its highest saddle lies below the free reactants in electronic energy, where transition-state theory overstates the rate. No barrier was sought on the way into the complex before it.", "The product's values are for its lowest isomer, whose new ligands are 176° apart. The path may end in a higher isomer that has them side by side, and no way between the two was sought."]}, "run_times": ["search over shapes, conformers and spins, with the learned potential OrbMol-v2, 3 runs (2 to 17 atoms): 12 to 110 s each on 4 vCPUs (AMD EPYC).", "ωB97X-D3(BJ) relaxations and vibrations, and single points in four functionals, in PySCF, 2 runs (15 to 17 atoms): 1,144 to 3,045 s each on 8 vCPUs (AMD EPYC, Intel Xeon).", "ωB97X-D3(BJ) relaxations and vibrations, and single points in four functionals, in PySCF (2 atoms): 15 s on 4 vCPUs (Intel Xeon).", "search for a reaction's path, with the learned potential OrbMol-v2, 2 runs (17 atoms): 487 to 498 s each on 16 vCPUs (AMD EPYC).", "ωB97X-D3(BJ) saddle search and vibrations, and single points in four functionals, in PySCF (17 atoms): 20,418 s on 8 vCPUs (AMD EPYC).", "ωB97X-D3(BJ) relaxation of a complex, its vibrations, and single points in four functionals, in PySCF (17 atoms): 3,232 s on 8 vCPUs (AMD EPYC).", "CCSD(T) in a triple-zeta basis, and MP2 in that and a quadruple-zeta one, in PySCF, 3 runs (15 to 17 atoms): 313 to 9,114 s each on 32 vCPUs (AMD EPYC).", "CCSD(T) in a triple-zeta basis, and MP2 in that and a quadruple-zeta one, in PySCF (2 atoms): 20 s on 4 vCPUs (AMD EPYC).", "ωB97X-D3(BJ) relaxations and vibrations, and single points in four functionals, in PySCF (17 atoms): 1,427 s on 16 vCPUs (Intel Xeon)."]}